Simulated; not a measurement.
{"material": "Fm-3m MgO(100) on P2₁2₁2₁ KAs(001)", "family": "junctions of semiconductors and insulators", "design": {"substrate": "KAs", "film": "MgO", "fit": 1}, "method": "One abrupt interface between two stoichiometric slabs in vacuum, at 0 K, with the film strained to the substrate. Indices are on the axes of each space group's standard setting. Each crystal was relaxed beforehand in r²SCAN+rVV10 in VASP. The learned potential PET-MAD ranked its faces and endings, and with D3 chose the arrangement, and but for magnetic metals and some other magnets set the film's thinning and inner displacements and each slab's far face, which DFT holds as they are. r²SCAN+rVV10 in our DFT code (PAW, 480 eV, dipole correction) relaxed up to 6 Å on each side of the interface, and the same atoms of each slab alone, for up to three pairs of endings. The values are those of the pair with the highest work of separation less the cost of its two cuts, which is the potential's less what the bare slabs gain in DFT. Band edges are those of the unstrained bulk crystals in HSE06, plus any spin–orbit shift from r²SCAN in VASP, lined up by the atoms' potentials in each slab's middle, and followed to the interface along any field there.", "check_against_measurements": {"summary": "The valence offsets were compared with published measurements on 103 pairs, whatever face was measured, and the conduction offsets on 40, many of them derived from measured gaps. They were 0.91 and 0.93 eV off (root mean square). Half of the valence offsets were within 0.38 eV, but 19 missed by over 1 eV, and the worst by 3.9 eV. Sorted afterwards, those with a face that is said to be made neutral by a partly filled plane, or with a warning of a field, did no better than predicting no change, and those with a gap of over 6 eV were about 1.2 eV off. The work and the dipole are unchecked. About a fifth of the library was added after this comparison: most of its magnets, ordered alloys and semimetals, every crystal of over 24 atoms, and those with Pr, Nd or a noble gas.", "properties": {"valence offset": {"bar": "missed, with a mean error in a change of 0.92 eV, against a bar of 0.35 and 1.76 for predicting no change", "least_change_taken_as_resolved": "0.95 eV"}, "conduction offset": {"bar": "missed, with a mean error in a change of 0.70 eV, against a bar of 0.35 and 1.42 for predicting no change", "least_change_taken_as_resolved": "0.95 eV"}}}, "known_limit": "Our DFT code often warns that a k-mesh, which is shifted off Γ, lacks the crystal's symmetry. For 107 bulk crystals with that warning, the HSE06 gaps were within 0.1 eV of VASP's. Its effect on the slabs is untested.", "warnings": ["Nothing tests how far the two crystals would react in time, or whether this interface could be grown. Other faces, endings or oxygen contents can give very different values."], "substrate": {"formula": "KAs", "space_group": "P2_12_12_1", "lattice_lengths_A": [6.401, 6.633, 11.551], "face": "(001)", "cells_in_the_ending": 1, "outer_planes_before_relaxing": "K, As at 1.2 Å, K at 1.5 Å, As at 2.1 Å", "on_the_relaxed_bare_face": "each element's outermost atom lies at a depth of 0.0 Å for K and 1.0 Å for As", "hse06_gap_eV": 1.35, "r2scan_rvv10_gap_without_spin_orbit_coupling_eV": 1.0, "spin_orbit_coupling_included": true, "bare_ionisation_energy_eV": 2.16, "bare_electron_affinity_eV": 0.82}, "film": {"formula": "MgO", "space_group": "Fm-3m", "lattice_lengths_A": [4.185, 4.185, 4.185], "face": "(100)", "cells_in_the_ending": 1, "outer_planes_before_relaxing": "MgO, MgO at 2.1 Å", "on_the_relaxed_bare_face": "each element's outermost atom lies at a depth of 0.0 Å for O and 0.0 Å for Mg", "note": "The lattice lengths are the unstrained crystal's, and the bare levels the strained film's.", "hse06_gap_eV": 6.69, "r2scan_rvv10_gap_without_spin_orbit_coupling_eV": 5.78, "spin_orbit_coupling_included": false, "bare_ionisation_energy_eV": 6.24, "bare_electron_affinity_eV": -0.46}, "fit": "5 cells of MgO(100) on 1 of KAs(001), with [031] along [100], in 42.5 Å² and 122 atoms; the film is strained by +0.2% and −3.3% in the plane and +1.1% along its normal", "values": {"valence_offset_eV": -3.25, "conduction_offset_eV": 2.1, "work_of_separation_J_per_m2": 0.29, "shortest_distance_across_A": 2.67, "interface_dipole_eV": 0.83, "alignment": "straddling (type I), with the lower conduction edge in KAs and the higher valence edge in KAs"}, "standard_errors": {}, "definitions": {"valence_offset_eV": "The film's valence edge less the substrate's.", "conduction_offset_eV": "The film's conduction edge less the substrate's.", "work_of_separation_J_per_m2": "The energy to part the interface into two relaxed slabs, with the film still strained.", "shortest_distance_across_A": "The shortest distance between an atom of the substrate and one of the film.", "interface_dipole_eV": "How far joining raises the film's levels against the substrate's, from where a common vacuum level puts them."}, "search": ["the learned potential PET-MAD, with D3's dispersion, relaxed 32 placings, and has a work of separation of 0.33 J/m² for this one", "KAs ends, before relaxing and in one cell of its face, in K, As at 1.2 Å, K at 1.5 Å, As at 2.1 Å", "MgO ends, before relaxing and in one cell of its face, in MgO, MgO at 2.1 Å"], "other_endings": [], "bonding": "shortest distance across 2.67 Å (O–K, the film's atom first); contacts within 1.17 times their covalent radii and 0.7 Å of both atoms' shortest: O–K 2.4 per nm² at 2.67 Å, Mg–K 9.4 per nm² at 3.05–3.86 Å", "structure": {"cell_A": [[6.401, 0.0, 0.0], [0.0, 6.633, 0.0], [0.0, 0.0, 56.0]], "symbols": "K As K As As K As K K As K As As K As K K As K As As K As K K As K As As K As K Mg O Mg O Mg O Mg O Mg O Mg O Mg O Mg O Mg O Mg O Mg O Mg O Mg O Mg O Mg O Mg O Mg O Mg O Mg O Mg O Mg O Mg O Mg O Mg O Mg O Mg O Mg O Mg O Mg O Mg O Mg O Mg O Mg O Mg O Mg O Mg O Mg O Mg O Mg O Mg O Mg O Mg O Mg O Mg O Mg O", "substrate_atoms": 32, "positions_from_the_learned_potential_A": [[4.2, 2.47, 7.45], [1.05, 2.15, 8.53], [5.98, 5.92, 8.92], [2.66, 0.42, 9.37], [5.84, 2.9, 10.24], [2.61, 4.04, 10.76], [4.29, 1.17, 11.12], [1.11, 0.99, 12.28], [5.31, 4.33, 13.13], [2.11, 4.49, 14.29], [3.82, 0.72, 14.64], [0.59, 6.21, 15.23], [3.79, 3.74, 15.98], [0.62, 2.6, 16.56], [5.31, 5.46, 16.92], [2.11, 5.62, 18.08], [4.29, 2.3, 18.9], [1.09, 2.14, 20.06], [5.78, 5.91, 20.42], [2.61, 0.42, 21.0], [5.81, 2.9, 21.76], [2.58, 4.04, 22.34], [4.29, 1.17, 22.69], [1.09, 1.01, 23.86], [5.25, 4.0, 24.83], [2.13, 4.29, 25.97], [3.82, 0.65, 26.1], [0.48, 6.06, 26.6], [3.66, 3.63, 27.84], [0.41, 2.57, 28.29], [5.4, 5.44, 28.46], [2.38, 6.3, 29.0], [6.23, 5.04, 48.54], [5.59, 0.4, 48.55], [5.59, 0.4, 46.43], [6.23, 5.04, 46.41], [4.95, 2.39, 44.32], [5.59, 0.4, 44.3], [5.6, 0.4, 42.2], [1.12, 1.06, 42.2], [6.24, 5.04, 40.09], [5.6, 0.4, 40.09], [5.6, 0.4, 37.97], [3.68, 6.37, 37.97], [6.24, 5.04, 35.86], [5.6, 0.4, 35.87], [5.6, 0.39, 33.76], [6.24, 5.04, 33.76], [6.21, 5.05, 31.42], [5.6, 0.43, 31.66], [1.11, 1.06, 48.54], [0.47, 3.05, 48.55], [0.47, 3.05, 46.43], [1.11, 1.06, 46.41], [6.23, 5.04, 44.32], [0.47, 3.05, 44.3], [0.48, 3.05, 42.2], [2.4, 3.72, 42.2], [1.12, 1.06, 40.09], [0.48, 3.05, 40.09], [0.48, 3.05, 37.97], [4.96, 2.39, 37.97], [1.12, 1.06, 35.86], [0.48, 3.05, 35.87], [0.47, 3.08, 33.74], [1.12, 1.07, 33.77], [1.1, 1.07, 31.73], [0.48, 3.04, 31.55], [3.67, 6.37, 48.54], [3.03, 1.73, 48.55], [3.03, 1.73, 46.43], [3.67, 6.37, 46.41], [2.39, 3.72, 44.32], [3.03, 1.73, 44.3], [3.04, 1.73, 42.2], [4.96, 2.39, 42.2], [3.68, 6.37, 40.09], [3.04, 1.73, 40.09], [3.04, 1.73, 37.97], [1.12, 1.06, 37.97], [3.67, 6.37, 35.86], [3.04, 1.73, 35.87], [3.04, 1.74, 33.76], [3.67, 6.37, 33.77], [3.71, 6.37, 31.72], [3.03, 1.7, 31.61], [4.95, 2.39, 48.54], [4.31, 4.38, 48.55], [4.31, 4.38, 46.43], [4.95, 2.39, 46.41], [3.67, 6.37, 44.32], [4.31, 4.38, 44.3], [4.32, 4.38, 42.2], [6.24, 5.04, 42.2], [4.96, 2.39, 40.09], [4.32, 4.38, 40.09], [4.32, 4.38, 37.97], [2.4, 3.72, 37.97], [4.96, 2.39, 35.86], [4.31, 4.38, 35.87], [4.33, 4.38, 33.74], [4.96, 2.39, 33.76], [4.94, 2.4, 31.64], [4.31, 4.38, 31.66], [2.39, 3.72, 48.54], [1.75, 5.71, 48.55], [1.75, 5.71, 46.43], [2.39, 3.72, 46.41], [1.11, 1.06, 44.32], [1.75, 5.71, 44.3], [1.76, 5.71, 42.2], [3.68, 6.37, 42.2], [2.4, 3.72, 40.09], [1.76, 5.71, 40.09], [1.76, 5.71, 37.97], [6.24, 5.04, 37.97], [2.39, 3.72, 35.86], [1.76, 5.71, 35.87], [1.74, 5.69, 33.74], [2.39, 3.71, 33.74], [2.41, 3.71, 31.58], [1.77, 5.72, 31.56]], "relaxed_positions_A": [[4.2, 2.47, 7.45], [1.05, 2.15, 8.53], [5.98, 5.92, 8.92], [2.66, 0.42, 9.37], [5.84, 2.9, 10.24], [2.61, 4.04, 10.76], [4.29, 1.17, 11.12], [1.11, 0.99, 12.28], [5.31, 4.33, 13.13], [2.11, 4.49, 14.29], [3.82, 0.72, 14.64], [0.59, 6.21, 15.23], [3.79, 3.74, 15.98], [0.62, 2.6, 16.56], [5.31, 5.46, 16.92], [2.11, 5.62, 18.08], [4.29, 2.3, 18.9], [1.09, 2.14, 20.06], [5.78, 5.91, 20.42], [2.61, 0.42, 21.0], [5.81, 2.9, 21.76], [2.58, 4.04, 22.34], [4.29, 1.17, 22.69], [1.09, 1.01, 23.86], [5.25, 4.05, 24.78], [2.12, 4.33, 25.92], [3.81, 0.67, 26.07], [0.47, 6.1, 26.59], [3.69, 3.66, 27.75], [0.43, 2.6, 28.3], [5.37, 5.46, 28.43], [2.33, 6.25, 29.03], [6.24, 5.03, 48.59], [5.6, 0.39, 48.6], [5.6, 0.39, 46.48], [6.24, 5.03, 46.46], [4.96, 2.38, 44.37], [5.6, 0.39, 44.35], [5.6, 0.39, 42.25], [1.12, 1.05, 42.25], [6.24, 5.03, 40.14], [5.6, 0.39, 40.14], [5.6, 0.39, 38.02], [3.68, 6.36, 38.02], [6.24, 5.03, 35.9], [5.6, 0.39, 35.9], [5.61, 0.38, 33.79], [6.25, 5.03, 33.77], [6.22, 5.03, 31.51], [5.61, 0.41, 31.68], [1.12, 1.05, 48.59], [0.48, 3.04, 48.6], [0.48, 3.04, 46.48], [1.12, 1.05, 46.46], [6.24, 5.03, 44.37], [0.48, 3.04, 44.35], [0.48, 3.04, 42.25], [2.4, 3.71, 42.25], [1.12, 1.05, 40.14], [0.48, 3.04, 40.14], [0.48, 3.04, 38.02], [4.96, 2.38, 38.02], [1.12, 1.05, 35.9], [0.48, 3.04, 35.9], [0.47, 3.06, 33.77], [1.13, 1.06, 33.79], [1.11, 1.06, 31.75], [0.48, 3.03, 31.56], [3.68, 6.36, 48.59], [3.04, 1.72, 48.6], [3.04, 1.72, 46.48], [3.68, 6.36, 46.46], [2.4, 3.71, 44.37], [3.04, 1.72, 44.35], [3.04, 1.72, 42.25], [4.96, 2.38, 42.25], [3.68, 6.36, 40.14], [3.04, 1.72, 40.14], [3.04, 1.72, 38.02], [1.12, 1.05, 38.02], [3.68, 6.36, 35.9], [3.04, 1.72, 35.9], [3.05, 1.72, 33.79], [3.67, 6.36, 33.8], [3.72, 6.35, 31.75], [3.03, 1.69, 31.63], [4.96, 2.38, 48.59], [4.32, 4.37, 48.6], [4.32, 4.37, 46.48], [4.96, 2.38, 46.46], [3.68, 6.36, 44.37], [4.32, 4.37, 44.35], [4.32, 4.37, 42.25], [6.24, 5.03, 42.25], [4.96, 2.38, 40.14], [4.32, 4.37, 40.14], [4.32, 4.37, 38.02], [2.4, 3.71, 38.02], [4.96, 2.38, 35.9], [4.32, 4.37, 35.9], [4.33, 4.36, 33.77], [4.97, 2.38, 33.78], [4.95, 2.38, 31.66], [4.31, 4.37, 31.69], [2.4, 3.71, 48.59], [1.76, 5.7, 48.6], [1.76, 5.7, 46.48], [2.4, 3.71, 46.46], [1.12, 1.05, 44.37], [1.76, 5.7, 44.35], [1.76, 5.7, 42.25], [3.68, 6.36, 42.25], [2.4, 3.71, 40.14], [1.76, 5.7, 40.14], [1.76, 5.7, 38.02], [6.24, 5.03, 38.02], [2.4, 3.71, 35.9], [1.76, 5.69, 35.9], [1.75, 5.68, 33.77], [2.4, 3.7, 33.77], [2.41, 3.69, 31.63], [1.77, 5.71, 31.59]], "largest_force_eV_per_A": 0.017}, "run_times": ["structure search with the learned potential PET-MAD and D3 (122 atoms): 135 s on 16 vCPUs (Intel Xeon).", "r²SCAN+rVV10 potentials and edges of a bulk crystal in our DFT code, 2 runs (2 to 16 atoms): 6 to 16 s each on 16 vCPUs (Intel Xeon).", "HSE06 band edges of a bulk crystal in our DFT code, 2 runs (2 to 16 atoms): 4 to 13 s each on 16 vCPUs (AMD EPYC).", "r²SCAN+rVV10 relaxation of a slab in our DFT code, 3 runs (32 to 122 atoms): 74 to 708 s each on 16 vCPUs (AMD EPYC).", "r²SCAN+rVV10 single point of a slab in our DFT code, 3 runs (32 to 122 atoms): 30 to 178 s each on 16 vCPUs (AMD EPYC, Intel Xeon)."]}